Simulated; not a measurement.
{"film": "amorphous InGaZnO₄ of low density (5.24 g/cm³)", "defect": "one F in place of an O", "series": "F atoms in place of O in amorphous InGaZnO₄ of low density (5.24 g/cm³), from site to site", "method": "Plane-wave PAW DFT in our DFT code, at the one k-point (¼, ¼, ¼) and at the film's own fixed lattice. r²SCAN found the structures, with the middle of a smooth cutoff at 330 eV in the searches and then at 540 eV. HSE06, DD-PBE0 and HISS are single points at those structures, at 510 eV. DD-PBE0 has 1/ε∞ = 0.307 of exact exchange, by the film's calculated ε∞, and HISS is a double range-separated hybrid. An even number of electrons was relaxed without spin, and then tested for a lower magnetic state in r²SCAN, but not in the hybrids. \"HSE06, relaxed\" is no single point, but has each structure converged again in HSE06. At each charge DFT relaxed starting structures about the site. Where a first round of those gave a form of the wanted sort, with an even number of electrons, a learned potential proposed more. The lowest form of that sort was taken, which needn't be the lowest in the cell. Where hops were searched, it then settled, step by step, into any lower minimum that it reaches with its charge kept, either over less than 0.2 eV or, if that minimum is no hop away, by a way no higher than its lowest hop. The film wasn't annealed about it. At +1 it's the ion F⁻ at the chosen O's site, or within 2.5 Å of it. At −1, r²SCAN searched for a form that traps two further electrons on metals, of which one lies within 4.2 Å of that site or of the ion. Where there is none, or the level (+1/−1) lies over the conduction edge, it's a shallow donor as far as this search shows, and any such trap is at most metastable. Its starts had the ion at or beside its site, so that form and level are for an ion that has had no time to diffuse away. Parting into a neutral vacancy and a distant ion is often lower, and is estimated apart, where both were calculated. That adds the vacancy's formation energy to that of the added ion that is its cell's lowest in r²SCAN, with no interaction or barrier. Charge 0 wasn't searched, since all three traps of one electron that we tested gave it to the band in a larger cell. A hop moves the defect by over 1.5 Å, or changes which anions are bonded to each other. It keeps its charge all the way, and in r²SCAN has a barrier back of at least 0.15 eV. Ways on which the charge leaves for a band weren't aimed at, and don't count. A move of under 2.5 Å counts only if the ion both loses a metal and gains one. Changing places with an O was hardly searched. A hop may only cross the void that it's in, and leaving that can take several times as much, so the lowest doesn't show how mobile it is. Its hops were aimed at places between the film's atoms. Most leave its own site vacant, though an O may move in. Those by way of a second vacancy, which may be far lower, weren't searched. A hop's barrier is r²SCAN's highest saddle over the start, with no zero-point energy or correction for images. Where it has several, those within 0.1 eV of that one were tested too, and some lower ones, as where its prefactor is large. Its rate adds the waiting time over any of them that lengthens the wait by a quarter or more in some method. An untested one may still be the slowest. A rate is along that one way, and counts no time in any minimum but the start. A hop's end may fall further. A single hop may be undone, so these aren't the activation energies of diffusion. Climbing-image nudged elastic bands (NEBs) ran towards the likeliest neighbouring minima. A saddle was sought at each hump, and any that converged was relaxed down both sides, until saddles, or NEBs with no hump, joined the two ends, or a few rounds had run. The lowest hops found are given, with each sort of end in turn. Rates are from harmonic transition-state theory with quantum modes and no thermal expansion, times Skodje and Truhlar's tunnelling factor for a parabolic barrier. A prefactor is one saddle's rate divided by exp(−barrier/kT), so it includes the zero-point energy, which the barrier leaves out. Every method's rate has r²SCAN's prefactor, in which any other mode within 15 cm⁻¹ of zero counts as 15. The modes are the whole cell's, at the lower cutoff. Structures and charges are r²SCAN's. A way that was still unjoined after a few rounds of NEBs was dropped, unless those put it under every joined hop, in which case more were run. In, Ga and Zn count as bonded to O, F or N within 2.65, 2.35 and 2.5 Å, and to Cl within 0.35 more. Two anions are bonded within 2.1 Å, or 2.3 with Cl. A metal's count of O leaves out an added O₂. Its bond to O is broken or made if it passes that length by 0.15 Å on both sides.", "film's_making": "The film is modelled by 8 cubic, periodic and stoichiometric cells of 168 atoms, with no surface and no hydrogen of their own. A learned potential cooled each from a melt, at 10 K/ps from 1,900 to 700 K, in a swollen box that it then released, which left it less dense, with wider voids. r²SCAN relaxed the cells to zero pressure, though a cube keeps a shear stress of about 1 GPa, and aged them: it put a vacancy (neutral, and +2) or a proton at each O, or a hydride beside each metal atom, relaxed, undid that and relaxed again, and kept any form that was over 0.04 eV lower with no O–O or metal–metal bond. A wider search can still find lower ones. A sputtered or ALD film isn't made so, and its structure may differ.", "known_errors": "At 14 sites of seven such defects in two compositions, r²SCAN's search was repeated with about twice the starts and paths. Two, of F and Cl in an O's place, found lower starts and hadn't ended. Of the others' 14 lowest barriers, eight stayed within 0.05 eV, and six fell, by 3 to 23%, so a lower hop is often missed. Converged again in cells four times as large, in r²SCAN at the lower cutoff, 13 barriers moved by 0.06 eV (root mean square; 4% of their mean), and one of them by about 20%. Another, which moves 26 atoms, didn't converge there. At the same structures, 94 r²SCAN barriers, none of them O₂'s, differed in VASP by 0.05 eV (root mean square; 4% of their mean), and the oxide ion's by 9%. Against the RPA at the same structures, 131 barriers of F, Cl, N₂ and the oxide ion differed by 8% in r²SCAN, 4% in HSE06, 5% in DD-PBE0 and 14% in HISS (root mean squares, over their mean of 1.3 eV). These defects' prefactors weren't tested, and nor was the harmonic approximation.", "lab_check": "We know of no measured barrier or rate that is surely this defect's, so these values are unchecked.", "cell": {"atoms": "In24 Ga24 Zn24 O96", "side_Å": 13.49, "film's_density_g/cm³": 5.24}, "site": "cell 6, site 159 (In2Ga), an O that was chosen at random, apart from its cell's others", "charges": [{"charge": "+1", "start": {"it_is": "a fluoride ion", "its_anions": [{"atom": "F", "its_metals_(and_how_many_O_each_has)": "Ga at 1.89 Å (3 O), In at 2.36 Å (5 O), In at 2.51 Å (4 O)", "Bader_charge_e": -0.8}]}, "search": "18 relaxations at neighbouring places, 14 NEBs and 9 saddles, some of which may be the same", "hops": [{"hop": "F moves to another place", "its_move_Å": 4.6, "its_metals": {"kept": "Ga", "lost": "In2", "gained": "Zn"}, "from_its_site_at_the_start_and_the_end_Å": [0.2, 4.7], "an_O_ends_within_1_Å_of_where_it_was": false, "saddles_on_the_way": 1, "film's_change": {"furthest_move": "F by 4.60 Å", "move_over_0.5_Å": "1 F and 1 Ga", "bonds_broken": "1 In–O", "bonds_made": "1 In–O"}, "saddle": {"its_unstable_mode_moves_most": "F", "its_anions": [{"atom": "F", "its_metals_(and_how_many_O_each_has)": "Ga at 1.95 Å (3 O), Ga at 2.14 Å (4 O), In at 2.30 Å (5 O)", "Bader_charge_e": -0.81}], "atoms_within_3.5_Å_of_the_moving_F_xyz": "F 0.00 0.00 0.00; Ga 1.53 -1.17 -0.35; Ga -0.17 -0.51 2.07; In -1.05 2.04 0.08; O 1.56 -1.00 1.49; O 1.01 -0.88 -2.05; O -0.89 1.16 1.98; O -1.86 0.85 -1.44; Ga -0.64 0.00 -2.54; O -1.54 -1.72 1.95; O -0.35 2.99 -1.76", "imaginary_wavenumber_cm⁻¹": 129}, "end": {"it_is": "a fluoride ion", "its_anions": [{"atom": "F", "its_metals_(and_how_many_O_each_has)": "Ga at 1.85 Å (3 O), Zn at 2.02 Å (3 O)", "Bader_charge_e": -0.77}]}, "end_over_the_start_eV": {"r²SCAN": 0.34, "HSE06": 0.27, "DD-PBE0": 0.28, "HISS": 0.34, "HSE06, relaxed": 0.26}, "barrier_eV": {"r²SCAN": 2.42, "HSE06": 2.53, "DD-PBE0": 2.57, "HISS": 2.71, "HSE06, relaxed": 2.52}, "barrier's_range_across_methods": {"eV": 0.28, "percent_of_their_mean": 11}, "zero-point_change_eV": -0.01, "rates": {"100 °C": {"prefactor_THz": 6.5, "log10_of_the_rate_per_second": {"r²SCAN": -19.9, "HSE06": -21.3, "DD-PBE0": -21.8, "HISS": -23.7, "HSE06, relaxed": -21.3}, "range_in_decades": 3.8}, "250 °C": {"prefactor_THz": 6.1, "log10_of_the_rate_per_second": {"r²SCAN": -10.6, "HSE06": -11.6, "DD-PBE0": -11.9, "HISS": -13.3, "HSE06, relaxed": -11.5}, "range_in_decades": 2.7}, "400 °C": {"prefactor_THz": 6.0, "log10_of_the_rate_per_second": {"r²SCAN": -5.4, "HSE06": -6.1, "DD-PBE0": -6.4, "HISS": -7.5, "HSE06, relaxed": -6.1}, "range_in_decades": 2.1}}}], "barriers_of_the_other_hops_that_were_found,_in_r²SCAN_at_the_lower_cutoff_eV": [2.52, 3.3, 3.42]}], "note_on_the_runs": "A run of rough relaxations has up to four, with the time of all and the steps of the longest.", "run_times": ["rough r²SCAN relaxations of a search, in our DFT code, 5 runs (168 atoms): 432 to 2,981 s each on 4 vCPUs (AMD EPYC, Intel Xeon).", "rough r²SCAN bands, with their saddles and descents, in our DFT code, 14 runs (168 atoms): 321 to 8,523 s each on 4 vCPUs (AMD EPYC, Intel Xeon).", "r²SCAN saddle search and single point, in our DFT code (168 atoms): 1,081 s on 8 vCPUs (Intel Xeon).", "single points in HSE06, DD-PBE0, HISS, with the search for lower states, in our DFT code, 2 runs (168 atoms): 79 to 88 s each on one H100.", "HSE06 saddle search and single point, in our DFT code (168 atoms): 41 s on one H100.", "r²SCAN relaxation and single point, in our DFT code (168 atoms): 207 s on 8 vCPUs (AMD EPYC).", "HSE06 relaxation and single point, in our DFT code (168 atoms): 22 s on one H100.", "the whole cell's rough r²SCAN force constants, by finite differences, in our DFT code, 2 runs (168 atoms): 225 to 226 s each on one H100."]}